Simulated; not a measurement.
{"series": "Core-level shifts of the host's atoms around a guest on a site of In next to a vacancy of Ga in In₀.₅Ga₀.₅As, with In and Ga in alternate (001) planes (the real alloy is mostly random)", "what_changes": "the guest and the charge, and with them at times the shape or the kind of site", "about": "These values are gathered from the members' own records, and the series may have further members that aren't given here. A pair of members is compared in the methods that have both. The methods disagree on it if two put it in opposite orders, each by more than any stated margin, and it's otherwise too close to tell if one is within that margin. Signs are counted likewise. A percentage is null where the mean size is within the margin. Agreement between methods doesn't show that they're right.", "quantities": [{"quantity": "the As 3d shift of any As that is bonded to H, or else of the defect's own As, or else of the one whose bonds it changes most, or if our count of bonds finds none, of the one within 5.5 Å that has the largest initial-state shift, against its own site in the perfect crystal (or, if it's on none, the mean of the sites), in eV", "methods_and_checks": ["Each is a ΔSCF shift in VASP, with a whole core hole, on r²SCAN's structure in a cell of 216 sites, and is positive for a higher binding energy. A small v is a vacancy. This method missed its lab check: r²SCAN's shifts of hosts' atoms were a mean 56% off those measured for the same bonds at surfaces, at interfaces and in films, mostly too large at charged defects and too small at neutral ones, and its shifts of guests were 89% off. That of Si–H in silicon had the wrong sign, and no metal's line was checked. This PAW file for As freezes the shallow 3d shell that holds the hole, which can put its shifts off, above all beside O or F. With one k-point, atoms that should be alike beside a deep defect in silicon can differ in their places and shifts, and the most shifted of them is the one given. This host's narrow gap probably gives it the same error."], "members": [{"member": "Si_In–v_Ga(-2)", "note": "The As is on or near a site of its own, 2.4 Å from the nearest part of the defect, and has 1 Si at 2.36 Å, 1 Ga at 2.49 Å and 1 In at 2.63 Å.", "r²SCAN": -0.56, "HSE06": -0.59, "PBEsol": -0.53}, {"member": "Sn_In–v_Ga(-2)", "note": "The As is on or near a site of its own, 2.3 Å from the nearest part of the defect, and has 1 Ga at 2.47 Å, 1 Sn at 2.59 Å and 1 In at 2.62 Å.", "r²SCAN": -0.59, "HSE06": -0.61, "PBEsol": -0.55}], "agreement": {"margin": 0.1, "all methods": {"on_each_member's_sign": {"agree": 2, "disagree": 0}, "on_each_pair's_order": {"agree": 0, "disagree": 0, "too_close_to_tell": 1}}, "HSE06 against r²SCAN": {"on_each_member's_sign": {"agree": 2, "disagree": 0}, "on_each_pair's_order": {"agree": 0, "disagree": 0, "too_close_to_tell": 1}, "mean_difference": -0.025, "mean_absolute_difference_as_percent_of_the_mean_size": 4.3, "mean_absolute_difference_in_changes_between_members_as_percent_of_their_mean_size": null}, "PBEsol against r²SCAN": {"on_each_member's_sign": {"agree": 2, "disagree": 0}, "on_each_pair's_order": {"agree": 0, "disagree": 0, "too_close_to_tell": 1}, "mean_difference": 0.035, "mean_absolute_difference_as_percent_of_the_mean_size": 6.1, "mean_absolute_difference_in_changes_between_members_as_percent_of_their_mean_size": null}}}]}